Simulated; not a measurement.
{"formula": "Mg4As2O", "space_group": "I4/mmm", "property": "Bader charges", "method": {"name": "r²SCAN, with Bader's analysis of the density", "program": "our DFT code", "known_error": "In our tests on over 100 crystals, our DFT code's and VASP's mean charges of an element differed by 0.01 e in the median, and by about 0.3 e at most, in perchlorates, where our DFT code's match a calculation with all the electrons."}, "notes": ["A Bader charge is not an oxidation state: in a salt it's usually smaller, and in an alloy it also counts how the atoms share the space.", "Our own script averages the atoms' charges, and gives any maximum of the density on a bond between two like atoms of a non-metal or metalloid to those atoms.", "The remaining notes are on the crystal's structure and ground state.", "The gap in r²SCAN is typically 20 to 30% too narrow, by our tests."], "values": {"mean_charges_e": {"Mg": 1.67, "As": -2.42, "O": -1.84}, "mean_basin_volumes_Å3": {"Mg": 5.8, "As": 38.5, "O": 15.1}}, "structure": {"cell": {"a": 4.089, "c": 13.769}, "sites": [["Mg", "4c", 0, 0.5, 0], ["Mg", "4e", 0, 0, 0.168], ["As", "4e", 0, 0, 0.3602], ["O", "2a", 0, 0, 0]], "relaxed_in": "r²SCAN", "starting_structure": "a guess, made by putting other elements into another crystal's structure, and relaxing or resizing it with learned potentials"}, "ground_state": {"method": "r²SCAN", "program": "our DFT code", "energy_above_hull_meV_per_atom": 88, "magnetic_order": "none"}, "run_times": {"this_property": ["Our DFT code, r²SCAN single point with Bader charges (7 atoms, 400 k-points): 9 s on 4 vCPUs (AMD EPYC)."]}}